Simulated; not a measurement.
{"material": "P-43n Ag₃PO₄(110) on Fm-3m NiO(100)", "family": "junctions of semiconductors and insulators", "design": {"substrate": "NiO", "film": "Ag3PO4", "fit": 1}, "method": "One abrupt interface between two stoichiometric slabs in vacuum, at 0 K, with the film strained to the substrate. Indices are on the axes of each space group's standard setting. Each crystal was relaxed beforehand in r²SCAN+rVV10 in VASP. The learned potential PET-MAD ranked its faces and endings, and with D3 chose the arrangement, and but for magnetic metals and some other magnets set the film's thinning and inner displacements and each slab's far face, which DFT holds as they are. r²SCAN+rVV10 in our DFT code (PAW, 480 eV, dipole correction) relaxed up to 6 Å on each side of the interface, and the same atoms of each slab alone, for up to three pairs of endings. The values are those of the pair with the highest work of separation less the cost of its two cuts, which is the potential's less what the bare slabs gain in DFT. Band edges are those of the unstrained bulk crystals in HSE06, plus any spin–orbit shift from r²SCAN in VASP, lined up by the atoms' potentials in each slab's middle, and followed to the interface along any field there.", "check_against_measurements": {"summary": "The valence offsets were compared with published measurements on 103 pairs, whatever face was measured, and the conduction offsets on 40, many of them derived from measured gaps. They were 0.91 and 0.93 eV off (root mean square). Half of the valence offsets were within 0.38 eV, but 19 missed by over 1 eV, and the worst by 3.9 eV. Sorted afterwards, those with a face that is said to be made neutral by a partly filled plane, or with a warning of a field, did no better than predicting no change, and those with a gap of over 6 eV were about 1.2 eV off. The work and the dipole are unchecked. About a fifth of the library was added after this comparison: most of its magnets, ordered alloys and semimetals, every crystal of over 24 atoms, and those with Pr, Nd or a noble gas.", "properties": {"valence offset": {"bar": "missed, with a mean error in a change of 0.92 eV, against a bar of 0.35 and 1.76 for predicting no change", "least_change_taken_as_resolved": "0.95 eV"}, "conduction offset": {"bar": "missed, with a mean error in a change of 0.70 eV, against a bar of 0.35 and 1.42 for predicting no change", "least_change_taken_as_resolved": "0.95 eV"}}}, "known_limit": "Our DFT code often warns that a k-mesh, which is shifted off Γ, lacks the crystal's symmetry. For 107 bulk crystals with that warning, the HSE06 gaps were within 0.1 eV of VASP's. Its effect on the slabs is untested.", "warnings": ["HSE06 can miss a magnet's gap by over 1 eV. It makes those of iron(III)'s and chromium(III)'s oxides too wide, and those of manganese(II)'s compounds too narrow.", "Nothing tests how far the two crystals would react in time, or whether this interface could be grown. Other faces, endings or oxygen contents can give very different values."], "caution": "Some of these results are doubtful; see the notes after them.", "substrate": {"formula": "NiO", "space_group": "Fm-3m", "lattice_lengths_A": [4.149, 4.149, 4.149], "face": "(100)", "cells_in_the_ending": 1, "outer_planes_before_relaxing": "Ni₂O₂, Ni₂O₂ at 2.1 Å", "on_the_relaxed_bare_face": "each element's outermost atom lies at a depth of 0.0 Å for O and 0.0 Å for Ni", "space_group_note": "The group is that without the spins. The cell was relaxed in a magnetic order of lower symmetry.", "hse06_gap_eV": 4.63, "r2scan_rvv10_gap_without_spin_orbit_coupling_eV": 2.4, "spin_orbit_coupling_included": false, "bare_ionisation_energy_eV": 6.06, "bare_electron_affinity_eV": 1.43}, "film": {"formula": "Ag3PO4", "space_group": "P-43n", "lattice_lengths_A": [5.982, 5.982, 5.982], "face": "(110)", "cells_in_the_ending": 1, "outer_planes_before_relaxing": "Ag, Ag₂O₂ at 1.0 Å, P₂O₄ at 2.1 Å (the cut goes through a plane of Ag₂, and leaves it partly filled, with Ag)", "on_the_relaxed_bare_face": "each element's outermost atom lies at a depth of 0.0 Å for Ag, 0.2 Å for O and 1.3 Å for P", "note": "The lattice lengths are the unstrained crystal's, and the bare levels the strained film's.", "hse06_gap_eV": 1.77, "r2scan_rvv10_gap_without_spin_orbit_coupling_eV": 0.56, "spin_orbit_coupling_included": true, "bare_ionisation_energy_eV": 6.34, "bare_electron_affinity_eV": 4.58}, "fit": "1 cell of Ag₃PO₄(110) on 3 of NiO(100), with [001] along [01-1], in 51.6 Å² and 204 atoms; the film is strained by +4.1% and −2.0% in the plane and −2.1% along its normal", "values": {"valence_offset_eV": -0.07, "conduction_offset_eV": -2.93, "work_of_separation_J_per_m2": 1.13, "shortest_distance_across_A": 2.09, "interface_dipole_eV": 0.21, "alignment": "between types I and II, as the two valence edges are nearly level"}, "standard_errors": {}, "definitions": {"valence_offset_eV": "The film's valence edge less the substrate's.", "conduction_offset_eV": "The film's conduction edge less the substrate's.", "work_of_separation_J_per_m2": "The energy to part the interface into two relaxed slabs, with the film still strained.", "shortest_distance_across_A": "The shortest distance between an atom of the substrate and one of the film.", "interface_dipole_eV": "How far joining raises the film's levels against the substrate's, from where a common vacuum level puts them."}, "search": ["the learned potential PET-MAD, with D3's dispersion, relaxed 32 placings, and has a work of separation of 1.13 J/m² for this one", "NiO ends, before relaxing and in one cell of its face, in Ni₂O₂, Ni₂O₂ at 2.1 Å", "Ag₃PO₄ ends, before relaxing and in one cell of its face, in Ag, Ag₂O₂ at 1.0 Å, P₂O₄ at 2.1 Å (the cut goes through a plane of Ag₂, and leaves it partly filled, with Ag)", "the potential has no spin, and was given Mg in place of Ni"], "other_endings": [], "bonding": "shortest distance across 2.09 Å (O–Ni, the film's atom first); contacts within 1.17 times their covalent radii and 0.7 Å of both atoms' shortest: O–Ni 3.9 per nm² at 2.09–2.20 Å, Ag–O 5.8 per nm² at 2.31–2.46 Å, Ag–Ni 7.7 per nm² at 2.55–2.90 Å", "magnetism": ["bulk NiO is antiferromagnetic, with 1.6 µB on Ni, which came lowest from 3 collinear starts in VASP's r²SCAN before it was relaxed, by 170 meV for each magnetic atom; longer and non-collinear orders weren't tried, and the real crystal's may differ", "in our DFT code's spheres, which differ from VASP's, its magnetic atoms nearest the interface have 1.5 to 1.6 µB on Ni, against 1.6 µB on Ni at the bare face; inside the slab they have 1.6 µB on Ni", "NiO's cells are counted as magnetic ones, and its slab's moments needn't cancel", "with spins started as in the bulk, the joined cell has 0.0 µB, and its parts 0.0"], "moments_of_the_structures_atoms_bohr_magnetons": [1.56, 0.06, -1.56, -0.06, 1.58, -0.03, -1.58, 0.03, 1.56, -0.0, -1.56, 0.0, 1.57, -0.0, -1.57, 0.0, 1.57, -0.0, -1.57, -0.0, 1.57, 0.0, -1.57, -0.0, 1.56, 0.0, -1.57, 0.01, 1.57, 0.0, -1.57, -0.04, 1.61, -0.05, -1.5, 0.03, 1.56, 0.06, -1.56, -0.06, 1.58, -0.03, -1.58, 0.03, 1.56, -0.0, -1.56, 0.0, 1.57, -0.0, -1.57, 0.0, 1.57, -0.0, -1.57, 0.0, 1.57, 0.0, -1.57, -0.0, 1.57, -0.01, -1.56, -0.0, 1.56, 0.04, -1.56, -0.01, 1.54, -0.04, -1.6, 0.06, 1.56, 0.06, -1.56, -0.06, 1.58, -0.03, -1.58, 0.03, 1.56, -0.0, -1.56, 0.0, 1.57, -0.0, -1.57, 0.0, 1.57, -0.0, -1.57, 0.0, 1.57, 0.0, -1.57, -0.0, 1.56, 0.0, -1.56, 0.01, 1.56, 0.04, -1.56, -0.04, 1.52, -0.06, -1.53, 0.03, 0.0, -0.0, -0.0, 0.0, -0.0, 0.0, 0.0, -0.0, 0.0, -0.0, -0.0, -0.0, -0.0, 0.0, -0.0, 0.0, 0.0, 0.0, -0.0, 0.0, 0.0, -0.0, 0.0, 0.0, -0.0, 0.0, 0.0, -0.0, -0.0, -0.0, -0.0, -0.0, -0.0, -0.0, 0.0, -0.0, 0.0, -0.0, 0.0, 0.0, -0.0, 0.0, -0.0, -0.0, -0.0, -0.0, 0.0, 0.0, -0.0, 0.0, 0.0, -0.0, -0.0, 0.0, -0.0, 0.0, 0.0, 0.0, -0.0, -0.0, 0.0, -0.0, 0.0, 0.0, 0.0, 0.0, -0.0, -0.0, 0.0, 0.0, -0.0, -0.0, -0.0, 0.0, 0.0, 0.0, -0.0, 0.0, -0.0, 0.0, -0.0, -0.0, 0.0, 0.0, -0.0, -0.0, 0.0, -0.0, -0.0, 0.0, 0.0, 0.01, -0.01, -0.02, 0.03, -0.03], "structure": {"cell_A": [[0.0, 5.862, 0.0], [-8.809, 0.0, 0.0], [0.0, 0.0, 56.0]], "symbols": "Ni O Ni O Ni O Ni O Ni O Ni O Ni O Ni O Ni O Ni O Ni O Ni O Ni O Ni O Ni O Ni O Ni O Ni O Ni O Ni O Ni O Ni O Ni O Ni O Ni O Ni O Ni O Ni O Ni O Ni O Ni O Ni O Ni O Ni O Ni O Ni O Ni O Ni O Ni O Ni O Ni O Ni O Ni O Ni O Ni O Ni O Ni O Ni O Ni O Ni O Ni O Ni O Ni O Ni O Ag O O Ag Ag P P O O O O Ag Ag O O Ag Ag O O Ag Ag P P O O O O Ag Ag O O Ag Ag O O Ag Ag P P O O O O Ag Ag O O Ag Ag O O Ag Ag P P O O O O Ag Ag O O Ag Ag O O Ag Ag P P O O O O Ag Ag O O Ag Ag O O Ag Ag P P O O O O Ag Ag O O Ag", "substrate_atoms": 108, "positions_from_the_learned_potential_A": [[-5.88, 5.84, 6.77], [-4.41, 1.44, 6.76], [-5.88, 2.91, 6.77], [-4.41, 4.37, 6.76], [-4.41, 1.44, 8.87], [-5.88, 2.91, 8.89], [-4.41, 4.37, 8.87], [-5.87, 5.84, 8.89], [-5.87, 2.91, 10.97], [-4.41, 4.37, 10.99], [-5.87, 5.84, 10.97], [-4.41, 1.44, 10.99], [-4.4, 4.37, 13.08], [-5.87, 5.84, 13.08], [-4.4, 1.44, 13.08], [-5.87, 2.91, 13.08], [-5.87, 5.84, 15.16], [-4.4, 1.45, 15.16], [-5.87, 2.91, 15.16], [-4.4, 4.38, 15.16], [-4.4, 1.45, 17.23], [-5.87, 2.92, 17.23], [-4.4, 4.38, 17.23], [-5.87, 5.85, 17.23], [-5.87, 2.92, 19.35], [-4.4, 4.38, 19.31], [-5.87, 5.85, 19.36], [-4.4, 1.45, 19.31], [-4.4, 4.38, 21.48], [-5.86, 5.84, 21.42], [-4.4, 1.45, 21.48], [-5.87, 2.92, 21.42], [-5.9, 0.04, 23.77], [-4.38, 1.46, 23.55], [-5.91, 2.88, 23.47], [-4.41, 4.39, 23.61], [-2.94, 5.84, 6.77], [-1.47, 1.44, 6.76], [-2.94, 2.91, 6.77], [-1.47, 4.37, 6.76], [-1.47, 1.44, 8.87], [-2.94, 2.91, 8.89], [-1.47, 4.37, 8.87], [-2.94, 5.84, 8.89], [-2.94, 2.91, 10.97], [-1.47, 4.37, 10.99], [-2.94, 5.84, 10.97], [-1.47, 1.44, 10.99], [-1.47, 4.37, 13.08], [-2.94, 5.84, 13.08], [-1.47, 1.44, 13.08], [-2.94, 2.91, 13.08], [-2.94, 5.84, 15.16], [-1.47, 1.45, 15.16], [-2.94, 2.91, 15.16], [-1.47, 4.38, 15.16], [-1.47, 1.45, 17.23], [-2.94, 2.92, 17.23], [-1.47, 4.38, 17.23], [-2.94, 5.85, 17.23], [-2.94, 2.92, 19.36], [-1.47, 4.38, 19.31], [-2.94, 5.85, 19.35], [-1.47, 1.45, 19.31], [-1.48, 4.37, 21.45], [-2.94, 5.85, 21.43], [-1.47, 1.46, 21.45], [-2.94, 2.92, 21.43], [-2.92, 5.85, 23.54], [-1.44, 1.43, 23.55], [-2.87, 2.91, 23.73], [-1.45, 4.4, 23.48], [-0.0, 5.84, 6.77], [-7.34, 1.44, 6.76], [-0.0, 2.91, 6.77], [-7.34, 4.37, 6.76], [-7.34, 1.44, 8.87], [-0.0, 2.91, 8.89], [-7.34, 4.37, 8.87], [-0.0, 5.84, 8.89], [-0.0, 2.91, 10.97], [-7.34, 4.37, 10.99], [-0.0, 5.84, 10.97], [-7.34, 1.44, 10.99], [-7.34, 4.37, 13.08], [-8.81, 5.84, 13.08], [-7.34, 1.44, 13.08], [-8.81, 2.91, 13.08], [-8.81, 5.84, 15.16], [-7.34, 1.45, 15.16], [-8.81, 2.91, 15.16], [-7.34, 4.38, 15.16], [-7.34, 1.45, 17.23], [-8.81, 2.92, 17.23], [-7.34, 4.38, 17.23], [-8.81, 5.85, 17.23], [-8.81, 2.92, 19.35], [-7.34, 4.38, 19.31], [-0.0, 5.85, 19.35], [-7.34, 1.45, 19.31], [-7.33, 4.4, 21.45], [-8.81, 5.85, 21.4], [-7.34, 1.43, 21.44], [-8.81, 2.92, 21.4], [-8.8, 5.84, 23.51], [-7.37, 1.46, 23.48], [-0.0, 2.91, 23.51], [-7.35, 4.37, 23.55], [-4.63, 2.23, 49.24], [-6.58, 3.19, 49.17], [-1.97, 5.84, 48.98], [-1.15, 3.94, 48.51], [-7.3, 1.2, 48.6], [-6.48, 4.07, 47.87], [-1.9, 0.95, 47.82], [-3.19, 1.82, 47.72], [-0.7, 1.94, 47.96], [-7.66, 5.06, 47.9], [-5.13, 4.81, 47.82], [-5.13, 1.08, 46.64], [-3.33, 4.12, 46.65], [-6.61, 3.15, 46.62], [-1.78, 0.2, 46.46], [-8.69, 3.01, 45.76], [-8.53, 0.07, 45.69], [-1.99, 3.19, 44.91], [-6.43, 0.24, 44.9], [-5.39, 4.05, 44.67], [-3.04, 1.16, 44.62], [-2.01, 4.07, 43.62], [-6.41, 1.14, 43.62], [-7.68, 2.03, 43.6], [-5.14, 2.02, 43.65], [-3.28, 4.96, 43.64], [-0.74, 4.95, 43.6], [-0.86, 1.19, 42.61], [-7.54, 4.12, 42.62], [-2.05, 3.18, 42.36], [-6.38, 0.25, 42.36], [-4.21, 2.6, 41.55], [-4.21, 5.54, 41.55], [-6.37, 3.18, 40.75], [-2.05, 0.25, 40.75], [-0.85, 4.12, 40.51], [-7.55, 1.19, 40.49], [-6.41, 4.07, 39.48], [-2.01, 1.14, 39.48], [-3.28, 2.03, 39.46], [-0.74, 2.02, 39.51], [-7.68, 4.96, 39.5], [-5.14, 4.95, 39.46], [-5.26, 1.19, 38.46], [-3.14, 4.12, 38.48], [-6.45, 3.18, 38.22], [-1.97, 0.25, 38.22], [-8.62, 2.6, 37.41], [-8.62, 5.54, 37.41], [-1.97, 3.18, 36.6], [-6.45, 0.25, 36.6], [-5.26, 4.12, 36.37], [-3.15, 1.19, 36.35], [-2.01, 4.07, 35.34], [-6.41, 1.14, 35.34], [-7.68, 2.03, 35.32], [-5.14, 2.02, 35.36], [-3.28, 4.96, 35.36], [-0.74, 4.95, 35.32], [-0.86, 1.19, 34.32], [-7.54, 4.12, 34.34], [-2.05, 3.18, 34.08], [-6.38, 0.25, 34.08], [-4.21, 2.6, 33.27], [-4.21, 5.54, 33.27], [-6.37, 3.18, 32.46], [-2.05, 0.25, 32.46], [-0.85, 4.12, 32.22], [-7.55, 1.19, 32.21], [-6.41, 4.07, 31.2], [-2.01, 1.14, 31.2], [-3.28, 2.03, 31.18], [-0.74, 2.02, 31.22], [-7.68, 4.96, 31.22], [-5.14, 4.95, 31.18], [-5.42, 1.15, 30.24], [-2.91, 4.06, 30.3], [-6.43, 3.19, 29.9], [-2.0, 0.26, 29.9], [-8.5, 3.04, 29.04], [-8.75, 0.11, 29.06], [-1.75, 3.18, 28.23], [-6.71, 0.22, 28.24], [-5.02, 4.4, 28.49], [-3.34, 1.3, 28.24], [-2.03, 4.02, 26.95], [-6.47, 1.08, 26.96], [-7.72, 1.93, 26.69], [-5.24, 1.99, 27.2], [-3.24, 4.96, 27.17], [-0.8, 4.88, 26.61], [-1.19, 1.15, 26.19], [-7.49, 4.08, 26.18], [-2.38, 3.02, 25.81], [-6.19, 0.09, 25.8], [-4.81, 3.7, 25.78]], "relaxed_positions_A": [[-5.88, 5.84, 6.77], [-4.41, 1.44, 6.76], [-5.88, 2.91, 6.77], [-4.41, 4.37, 6.76], [-4.41, 1.44, 8.87], [-5.88, 2.91, 8.89], [-4.41, 4.37, 8.87], [-5.87, 5.84, 8.89], [-5.87, 2.91, 10.97], [-4.41, 4.37, 10.99], [-5.87, 5.84, 10.97], [-4.41, 1.44, 10.99], [-4.4, 4.37, 13.08], [-5.87, 5.84, 13.08], [-4.4, 1.44, 13.08], [-5.87, 2.91, 13.08], [-5.87, 5.84, 15.16], [-4.4, 1.45, 15.16], [-5.87, 2.91, 15.16], [-4.4, 4.38, 15.16], [-4.4, 1.45, 17.23], [-5.87, 2.92, 17.23], [-4.4, 4.38, 17.23], [-5.87, 5.85, 17.23], [-5.87, 2.93, 19.32], [-4.4, 4.39, 19.33], [-5.87, 5.86, 19.33], [-4.4, 1.46, 19.32], [-4.4, 4.41, 21.44], [-5.86, 5.87, 21.44], [-4.4, 1.48, 21.44], [-5.87, 2.95, 21.39], [-5.9, 0.09, 23.63], [-4.38, 1.51, 23.48], [-5.89, 2.93, 23.41], [-4.4, 4.45, 23.53], [-2.94, 5.84, 6.77], [-1.47, 1.44, 6.76], [-2.94, 2.91, 6.77], [-1.47, 4.37, 6.76], [-1.47, 1.44, 8.87], [-2.94, 2.91, 8.89], [-1.47, 4.37, 8.87], [-2.94, 5.84, 8.89], [-2.94, 2.91, 10.97], [-1.47, 4.37, 10.99], [-2.94, 5.84, 10.97], [-1.47, 1.44, 10.99], [-1.47, 4.37, 13.08], [-2.94, 5.84, 13.08], [-1.47, 1.44, 13.08], [-2.94, 2.91, 13.08], [-2.94, 5.84, 15.16], [-1.47, 1.45, 15.16], [-2.94, 2.91, 15.16], [-1.47, 4.38, 15.16], [-1.47, 1.45, 17.23], [-2.94, 2.92, 17.23], [-1.47, 4.38, 17.23], [-2.94, 5.85, 17.23], [-2.94, 2.93, 19.33], [-1.47, 4.39, 19.31], [-2.94, 5.86, 19.32], [-1.47, 1.46, 19.32], [-1.47, 4.41, 21.4], [-2.94, 5.87, 21.41], [-1.47, 1.48, 21.4], [-2.94, 2.94, 21.44], [-2.93, 5.91, 23.47], [-1.45, 1.48, 23.45], [-2.86, 2.98, 23.6], [-1.43, 4.46, 23.42], [-0.0, 5.84, 6.77], [-7.34, 1.44, 6.76], [-0.0, 2.91, 6.77], [-7.34, 4.37, 6.76], [-7.34, 1.44, 8.87], [-0.0, 2.91, 8.89], [-7.34, 4.37, 8.87], [-0.0, 5.84, 8.89], [-0.0, 2.91, 10.97], [-7.34, 4.37, 10.99], [-0.0, 5.84, 10.97], [-7.34, 1.44, 10.99], [-7.34, 4.37, 13.08], [-8.81, 5.84, 13.08], [-7.34, 1.44, 13.08], [-8.81, 2.91, 13.08], [-8.81, 5.84, 15.16], [-7.34, 1.45, 15.16], [-8.81, 2.91, 15.16], [-7.34, 4.38, 15.16], [-7.34, 1.45, 17.23], [-8.81, 2.92, 17.23], [-7.34, 4.38, 17.23], [-8.81, 5.85, 17.23], [-8.81, 2.93, 19.31], [-7.34, 4.39, 19.31], [0.0, 5.86, 19.31], [-7.34, 1.46, 19.31], [-7.33, 4.42, 21.4], [-8.8, 5.87, 21.38], [-7.33, 1.47, 21.39], [-8.81, 2.94, 21.38], [-8.8, 5.89, 23.43], [-7.38, 1.52, 23.41], [-0.0, 2.97, 23.43], [-7.35, 4.42, 23.46], [-4.64, 2.24, 49.15], [-6.59, 3.21, 49.08], [-1.98, 5.85, 48.89], [-1.16, 3.96, 48.42], [-7.31, 1.21, 48.51], [-6.49, 4.09, 47.79], [-1.91, 0.97, 47.73], [-3.2, 1.84, 47.63], [-0.71, 1.95, 47.87], [-7.67, 5.08, 47.82], [-5.14, 4.83, 47.74], [-5.14, 1.09, 46.55], [-3.34, 4.13, 46.56], [-6.62, 3.17, 46.53], [-1.79, 0.21, 46.37], [-8.7, 3.03, 45.67], [-8.54, 0.09, 45.61], [-2.0, 3.21, 44.82], [-6.44, 0.26, 44.81], [-5.4, 4.07, 44.58], [-3.05, 1.17, 44.54], [-2.02, 4.09, 43.54], [-6.43, 1.16, 43.54], [-7.7, 2.04, 43.52], [-5.15, 2.04, 43.56], [-3.29, 4.97, 43.56], [-0.75, 4.97, 43.51], [-0.87, 1.2, 42.52], [-7.56, 4.14, 42.53], [-2.06, 3.2, 42.27], [-6.39, 0.27, 42.27], [-4.22, 2.62, 41.47], [-4.23, 5.55, 41.47], [-6.39, 3.2, 40.66], [-2.06, 0.26, 40.66], [-0.86, 4.13, 40.42], [-7.56, 1.2, 40.41], [-6.43, 4.09, 39.39], [-2.02, 1.16, 39.4], [-3.29, 2.04, 39.38], [-0.75, 2.04, 39.42], [-7.7, 4.97, 39.42], [-5.15, 4.97, 39.37], [-5.28, 1.2, 38.38], [-3.15, 4.14, 38.39], [-6.46, 3.2, 38.13], [-1.98, 0.27, 38.13], [-8.63, 2.62, 37.33], [-8.63, 5.55, 37.32], [-1.98, 3.2, 36.52], [-6.46, 0.26, 36.52], [-5.27, 4.13, 36.28], [-3.16, 1.2, 36.26], [-2.02, 4.09, 35.25], [-6.43, 1.16, 35.25], [-7.7, 2.04, 35.23], [-5.15, 2.04, 35.28], [-3.29, 4.97, 35.27], [-0.75, 4.97, 35.23], [-0.87, 1.2, 34.24], [-7.56, 4.14, 34.25], [-2.06, 3.2, 33.99], [-6.39, 0.27, 33.99], [-4.22, 2.62, 33.18], [-4.23, 5.55, 33.18], [-6.39, 3.2, 32.37], [-2.06, 0.26, 32.38], [-0.86, 4.13, 32.14], [-7.56, 1.2, 32.12], [-6.43, 4.09, 31.11], [-2.02, 1.16, 31.11], [-3.29, 2.04, 31.09], [-0.75, 2.04, 31.13], [-7.7, 4.97, 31.13], [-5.15, 4.97, 31.09], [-5.37, 1.15, 30.06], [-2.94, 4.07, 30.17], [-6.45, 3.19, 29.83], [-2.01, 0.26, 29.83], [-8.49, 2.97, 28.9], [-8.77, 0.04, 28.93], [-1.77, 3.11, 28.18], [-6.69, 0.18, 28.17], [-5.08, 4.31, 28.33], [-3.28, 1.22, 28.01], [-2.04, 3.96, 26.91], [-6.47, 1.02, 26.87], [-7.74, 1.88, 26.65], [-5.25, 1.95, 27.12], [-3.27, 4.87, 27.13], [-0.8, 4.85, 26.65], [-1.11, 1.05, 25.86], [-7.59, 3.98, 25.85], [-2.35, 2.99, 25.74], [-6.2, 0.05, 25.7], [-4.83, 3.59, 25.63]], "largest_force_eV_per_A": 0.056}, "notes_on_the_results": {"warnings": ["Ag₃PO₄'s bare levels, and so the dipole, are those of its partly filled plane, and may be far from a real surface's. So may the line-up, where the crystals hardly bond.", "The joined cell has rearranged, moving an atom of Ag in Ag₃PO₄ by 2.2 Å, and another search could end elsewhere.", "Alone, the slab of Ag₃PO₄ has rearranged, moving an atom of Ag by 2.0 Å, much as in the joined cell. Its bare levels are that slab's, and the work is measured against it."]}, "run_times": ["structure search with the learned potential PET-MAD and D3 (204 atoms): 663 s on 16 vCPUs (AMD EPYC).", "r²SCAN+rVV10 potentials and edges of a bulk crystal in our DFT code, 2 runs (4 to 16 atoms): 7 to 12 s each on 16 vCPUs (AMD EPYC, Intel Xeon).", "HSE06 band edges of a bulk crystal in our DFT code, 2 runs (4 to 16 atoms): 9 to 15 s each on 16 vCPUs (AMD EPYC).", "r²SCAN+rVV10 relaxation of a slab in our DFT code, 3 runs (96 to 204 atoms): 135 to 4,231 s each on 16 vCPUs (AMD EPYC, Intel Xeon).", "r²SCAN+rVV10 single point of a slab in our DFT code (204 atoms): 787 s on 60 vCPUs (AMD EPYC).", "r²SCAN+rVV10 single point of a slab in our DFT code, 2 runs (96 to 108 atoms): 115 to 201 s each on 16 vCPUs (AMD EPYC, Intel Xeon)."]}